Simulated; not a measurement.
{"material": "I4₁/amd YVO₄(100) on Fm-3m Ar(111)", "family": "junctions of semiconductors and insulators", "design": {"substrate": "Ar", "film": "YVO4", "fit": 1}, "method": "One abrupt interface between two stoichiometric slabs in vacuum, at 0 K, with the film strained to the substrate. Indices are on the axes of each space group's standard setting. Each crystal was relaxed beforehand in r²SCAN+rVV10 in VASP. The learned potential PET-MAD ranked its faces and endings, and with D3 chose the arrangement, and but for magnetic metals and some other magnets set the film's thinning and inner displacements and each slab's far face, which DFT holds as they are. r²SCAN+rVV10 in our DFT code (PAW, 480 eV, dipole correction) relaxed up to 6 Å on each side of the interface, and the same atoms of each slab alone, for up to three pairs of endings. The values are those of the pair with the highest work of separation less the cost of its two cuts, which is the potential's less what the bare slabs gain in DFT. Band edges are those of the unstrained bulk crystals in HSE06, plus any spin–orbit shift from r²SCAN in VASP, lined up by the atoms' potentials in each slab's middle, and followed to the interface along any field there.", "check_against_measurements": {"summary": "The valence offsets were compared with published measurements on 103 pairs, whatever face was measured, and the conduction offsets on 40, many of them derived from measured gaps. They were 0.91 and 0.93 eV off (root mean square). Half of the valence offsets were within 0.38 eV, but 19 missed by over 1 eV, and the worst by 3.9 eV. Sorted afterwards, those with a face that is said to be made neutral by a partly filled plane, or with a warning of a field, did no better than predicting no change, and those with a gap of over 6 eV were about 1.2 eV off. The work and the dipole are unchecked. About a fifth of the library was added after this comparison: most of its magnets, ordered alloys and semimetals, every crystal of over 24 atoms, and those with Pr, Nd or a noble gas.", "properties": {"valence offset": {"bar": "missed, with a mean error in a change of 0.92 eV, against a bar of 0.35 and 1.76 for predicting no change", "least_change_taken_as_resolved": "0.95 eV"}, "conduction offset": {"bar": "missed, with a mean error in a change of 0.70 eV, against a bar of 0.35 and 1.42 for predicting no change", "least_change_taken_as_resolved": "0.95 eV"}}}, "known_limit": "Our DFT code often warns that a k-mesh, which is shifted off Γ, lacks the crystal's symmetry. For 107 bulk crystals with that warning, the HSE06 gaps were within 0.1 eV of VASP's. Its effect on the slabs is untested.", "warnings": ["Nothing tests how far the two crystals would react in time, or whether this interface could be grown. Other faces, endings or oxygen contents can give very different values."], "caution": "Some of these results are doubtful; see the notes after them.", "substrate": {"formula": "Ar", "space_group": "Fm-3m", "lattice_lengths_A": [5.176, 5.176, 5.176], "face": "(111)", "cells_in_the_ending": 1, "outer_planes_before_relaxing": "Ar, Ar at 3.0 Å", "hse06_gap_eV": 10.41, "r2scan_rvv10_gap_without_spin_orbit_coupling_eV": 9.53, "spin_orbit_coupling_included": false, "bare_ionisation_energy_eV": 10.9, "bare_electron_affinity_eV": 0.49}, "film": {"formula": "YVO4", "space_group": "I4_1/amd", "lattice_lengths_A": [7.104, 7.104, 6.284], "face": "(100)", "cells_in_the_ending": 1, "outer_planes_before_relaxing": "O₂, Y₂V₂O₄ at 1.3 Å, O₂ at 2.6 Å", "on_the_relaxed_bare_face": "each element's outermost atom lies at a depth of 0.0 Å for O, 1.2 Å for V and 1.3 Å for Y", "note": "The lattice lengths are the unstrained crystal's, and the bare levels the strained film's.", "hse06_gap_eV": 4.45, "r2scan_rvv10_gap_without_spin_orbit_coupling_eV": 3.3, "spin_orbit_coupling_included": true, "bare_ionisation_energy_eV": 8.62, "bare_electron_affinity_eV": 4.16}, "fit": "1 cell of YVO₄(100) on 4 of Ar(111), with [001] along [1-21], in 46.4 Å² and 100 atoms; the film is strained by +3.0% and +0.9% in the plane and −0.7% along its normal", "values": {"valence_offset_eV": 2.35, "conduction_offset_eV": -3.61, "work_of_separation_J_per_m2": 0.12, "shortest_distance_across_A": 3.38, "interface_dipole_eV": 0.06, "alignment": "straddling (type I), with the lower conduction edge in YVO₄ and the higher valence edge in YVO₄"}, "standard_errors": {}, "definitions": {"valence_offset_eV": "The film's valence edge less the substrate's.", "conduction_offset_eV": "The film's conduction edge less the substrate's.", "work_of_separation_J_per_m2": "The energy to part the interface into two relaxed slabs, with the film still strained.", "shortest_distance_across_A": "The shortest distance between an atom of the substrate and one of the film.", "interface_dipole_eV": "How far joining raises the film's levels against the substrate's, from where a common vacuum level puts them."}, "search": ["the learned potential PET-MAD, with D3's dispersion, relaxed 32 placings, and has a work of separation of 0.12 J/m² for this one", "YVO₄ ends, before relaxing and in one cell of its face, in O₂, Y₂V₂O₄ at 1.3 Å, O₂ at 2.6 Å"], "other_endings": [], "bonding": "shortest distance across 3.38 Å (O–Ar, the film's atom first); contacts within 1.17 times their covalent radii and 0.7 Å of both atoms' shortest: none", "structure": {"cell_A": [[0.0, 6.34, 0.0], [-7.321, 0.0, 0.0], [0.0, 0.0, 56.0]], "symbols": "Ar Ar Ar Ar Ar Ar Ar Ar Ar Ar Ar Ar Ar Ar Ar Ar Ar Ar Ar Ar Ar Ar Ar Ar Ar Ar Ar Ar O O Y Y V V O O O O O O O O Y Y V V O O O O O O O O Y Y V V O O O O O O O O Y Y V V O O O O O O O O Y Y V V O O O O O O O O Y Y V V O O O O O O", "substrate_atoms": 28, "positions_from_the_learned_potential_A": [[-3.69, 6.33, 7.24], [-1.87, 1.04, 10.33], [-3.66, 2.11, 13.47], [-3.66, 0.0, 16.46], [-1.83, 1.06, 19.44], [-2.13, 2.83, 22.57], [-2.08, 0.64, 25.55], [-5.52, 3.16, 7.24], [-3.7, 4.21, 10.33], [-5.49, 5.28, 13.47], [-5.49, 3.17, 16.46], [-3.66, 4.23, 19.44], [-3.97, 5.95, 22.66], [-3.96, 3.8, 25.76], [-0.03, 6.33, 7.24], [-5.53, 1.04, 10.33], [0.0, 2.11, 13.47], [0.0, 0.0, 16.46], [-5.49, 1.06, 19.44], [-5.76, 2.78, 22.65], [-5.76, 0.62, 25.75], [-1.86, 3.16, 7.24], [-0.04, 4.21, 10.33], [-1.83, 5.28, 13.47], [-1.83, 3.17, 16.46], [0.0, 4.23, 19.44], [-0.27, 6.0, 22.58], [-0.32, 3.81, 25.55], [-3.09, 1.83, 48.76], [-6.74, 2.55, 48.76], [-6.75, 4.49, 47.45], [-3.09, 6.22, 47.45], [-3.08, 3.0, 47.58], [-6.74, 1.38, 47.58], [-4.4, 4.13, 47.63], [-5.42, 0.25, 47.63], [-1.76, 4.13, 47.63], [-0.74, 0.25, 47.63], [-6.74, 2.48, 46.22], [-3.08, 1.9, 46.22], [-6.75, 5.04, 45.29], [-3.08, 5.68, 45.29], [-3.08, 1.39, 44.02], [-6.74, 2.99, 44.01], [-6.75, 6.17, 43.99], [-3.08, 4.55, 43.99], [-0.75, 0.91, 43.99], [-1.76, 3.47, 43.99], [-5.42, 0.91, 43.99], [-4.41, 3.48, 43.99], [-3.07, 5.66, 42.69], [-6.75, 5.06, 42.69], [-3.1, 1.89, 41.79], [-6.72, 2.49, 41.78], [-6.75, 4.55, 40.48], [-3.08, 6.17, 40.48], [-3.07, 3.0, 40.47], [-6.75, 1.38, 40.48], [-4.4, 4.07, 40.47], [-5.43, 0.31, 40.47], [-1.75, 4.1, 40.48], [-0.76, 0.29, 40.48], [-6.73, 2.49, 39.17], [-3.09, 1.89, 39.17], [-6.76, 5.06, 38.26], [-3.06, 5.66, 38.26], [-3.09, 1.38, 36.95], [-6.74, 3.0, 36.95], [-6.73, 6.17, 36.95], [-3.09, 4.55, 36.95], [-0.74, 0.9, 36.95], [-1.77, 3.48, 36.95], [-5.41, 0.93, 36.95], [-4.42, 3.46, 36.95], [-3.07, 5.66, 35.64], [-6.75, 5.06, 35.64], [-3.1, 1.89, 34.73], [-6.72, 2.49, 34.73], [-6.75, 4.56, 33.41], [-3.08, 6.16, 33.41], [-3.09, 3.01, 33.43], [-6.74, 1.38, 33.43], [-4.41, 4.08, 33.43], [-5.42, 0.3, 33.42], [-1.76, 4.08, 33.44], [-0.75, 0.31, 33.44], [-6.74, 2.52, 32.13], [-3.08, 1.87, 32.13], [-6.74, 5.08, 31.21], [-3.08, 5.65, 31.21], [-3.08, 1.33, 29.98], [-6.75, 3.05, 29.98], [-6.74, 6.17, 29.84], [-3.08, 4.56, 29.84], [-0.74, 0.96, 29.79], [-1.76, 3.43, 29.79], [-5.42, 0.96, 29.79], [-4.41, 3.43, 29.79], [-3.08, 5.73, 28.65], [-6.75, 5.01, 28.65]], "relaxed_positions_A": [[-3.69, 6.33, 7.24], [-1.87, 1.04, 10.33], [-3.66, 2.11, 13.47], [-3.66, 0.0, 16.46], [-1.83, 1.06, 19.44], [-2.13, 2.85, 22.58], [-2.08, 0.66, 25.6], [-5.52, 3.16, 7.24], [-3.7, 4.21, 10.33], [-5.49, 5.28, 13.47], [-5.49, 3.17, 16.46], [-3.66, 4.23, 19.44], [-3.96, 5.99, 22.64], [-3.96, 3.81, 25.81], [-0.03, 6.33, 7.24], [-5.53, 1.04, 10.33], [0.0, 2.11, 13.47], [0.0, 0.0, 16.46], [-5.49, 1.06, 19.44], [-5.76, 2.82, 22.64], [-5.76, 0.62, 25.8], [-1.86, 3.16, 7.24], [-0.04, 4.21, 10.33], [-1.83, 5.28, 13.47], [-1.83, 3.17, 16.46], [0.0, 4.23, 19.44], [-0.27, 6.02, 22.59], [-0.32, 3.81, 25.6], [-3.09, 1.83, 48.74], [-6.74, 2.55, 48.74], [-6.75, 4.5, 47.43], [-3.09, 6.22, 47.43], [-3.09, 3.0, 47.56], [-6.74, 1.38, 47.56], [-4.41, 4.13, 47.61], [-5.42, 0.25, 47.61], [-1.76, 4.13, 47.61], [-0.75, 0.25, 47.61], [-6.74, 2.48, 46.19], [-3.08, 1.9, 46.19], [-6.75, 5.04, 45.27], [-3.08, 5.68, 45.27], [-3.09, 1.39, 43.99], [-6.75, 2.99, 43.99], [-6.75, 6.17, 43.97], [-3.08, 4.55, 43.97], [-0.75, 0.91, 43.97], [-1.76, 3.47, 43.97], [-5.42, 0.91, 43.97], [-4.41, 3.48, 43.97], [-3.07, 5.66, 42.67], [-6.76, 5.06, 42.67], [-3.1, 1.89, 41.76], [-6.72, 2.49, 41.76], [-6.75, 4.55, 40.45], [-3.08, 6.17, 40.45], [-3.07, 3.0, 40.45], [-6.76, 1.38, 40.45], [-4.4, 4.07, 40.45], [-5.43, 0.31, 40.45], [-1.75, 4.1, 40.46], [-0.76, 0.29, 40.46], [-6.73, 2.49, 39.15], [-3.09, 1.89, 39.14], [-6.76, 5.06, 38.24], [-3.06, 5.66, 38.24], [-3.09, 1.38, 36.93], [-6.74, 3.0, 36.93], [-6.73, 6.17, 36.93], [-3.09, 4.55, 36.93], [-0.74, 0.9, 36.92], [-1.77, 3.48, 36.92], [-5.41, 0.93, 36.93], [-4.42, 3.46, 36.93], [-3.07, 5.66, 35.62], [-6.76, 5.06, 35.62], [-3.1, 1.89, 34.71], [-6.72, 2.49, 34.71], [-6.74, 4.56, 33.39], [-3.08, 6.17, 33.39], [-3.09, 3.01, 33.41], [-6.74, 1.38, 33.41], [-4.41, 4.08, 33.41], [-5.42, 0.3, 33.41], [-1.76, 4.07, 33.42], [-0.75, 0.31, 33.42], [-6.75, 2.51, 32.11], [-3.08, 1.87, 32.11], [-6.75, 5.08, 31.19], [-3.08, 5.64, 31.19], [-3.08, 1.33, 29.94], [-6.75, 3.05, 29.94], [-6.74, 6.17, 29.82], [-3.08, 4.55, 29.82], [-0.75, 0.96, 29.77], [-1.76, 3.43, 29.77], [-5.42, 0.96, 29.78], [-4.41, 3.43, 29.78], [-3.09, 5.72, 28.64], [-6.74, 5.01, 28.64]], "largest_force_eV_per_A": 0.042}, "notes_on_the_results": {"warnings": ["In the slab of YVO₄, the elements' potentials have shifted from the bulk's by amounts that differ by 0.28 eV, and their mean places its edges.", "The joined cell has rearranged, moving an atom of Ar in Ar by 1.7 Å, and another search could end elsewhere.", "Alone, the slab of Ar has rearranged, moving an atom of Ar by 2.0 Å, much as in the joined cell. Its bare levels are that slab's, and the work is measured against it."]}, "run_times": ["structure search with the learned potential PET-MAD and D3 (100 atoms): 201 s on 16 vCPUs (AMD EPYC).", "r²SCAN+rVV10 potentials and edges of a bulk crystal in our DFT code, 2 runs (1 to 12 atoms): 9 s each on 16 vCPUs (AMD EPYC, Intel Xeon).", "HSE06 band edges of a bulk crystal in our DFT code, 2 runs (1 to 12 atoms): 5 to 21 s each on 16 vCPUs (AMD EPYC, Intel Xeon).", "r²SCAN+rVV10 relaxation of a slab in our DFT code, 3 runs (28 to 100 atoms): 40 to 215 s each on 16 vCPUs (Intel Xeon).", "r²SCAN+rVV10 single point of a slab in our DFT code, 3 runs (28 to 100 atoms): 30 to 116 s each on 16 vCPUs (Intel Xeon)."]}